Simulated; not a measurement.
{"series": "Adsorption of the compounds MMe3 on GaAs(110), with one OH on each top Ga and one H on each top As", "what_changes": "the central atom M", "about": "These values are gathered from the members' own records, and the series may have further members that aren't given here. A pair of members is compared in the methods that have both. The methods disagree on it if two put it in opposite orders, each by more than any stated margin, and it's otherwise too close to tell if one is within that margin. Signs are counted likewise. A percentage is null where the mean size is within the margin. Agreement between methods doesn't show that they're right.", "quantities": [{"quantity": "adsorption energy, in eV", "methods_and_checks": ["Plane-wave PAW DFT, with one adsorbate in a periodic slab's cell. A learned potential proposed the poses, r²SCAN+rVV10 relaxed the best, and the other functionals took its lowest structure, which they relaxed again on metals and left as it was elsewhere, so another form may be lower in them. Each value is for the lowest structure found in which the adsorbate stays whole, counted from the clean slab and the free adsorbate, and is negative for binding. A member that reacted in every start, or in effect in its lowest structure, is missing. Reactions weren't searched for and no barrier was calculated, so a member with no remark on a lower product may be only metastable too. Members can also differ in their cell, as each one's coverage shows, and unlike surfaces in their slab's thickness and in how fully they're ended."], "members": [{"member": "AlMe3", "note": "0.7 per nm²; Al bonded to the surface's O at 1.91 Å; counted from a metastable form of the clean slab; counted from the monomer, though its vapour can be largely dimers; the search also met a lower product of a reaction, at -2.12 eV in r²SCAN+rVV10; its class is unchecked against measurements", "r²SCAN+rVV10": -1.59, "rev-vdW-DF2": -1.41, "RPBE-D3": -1.34, "HSE06-D3": -1.61, "ωB97M-V": -1.56}, {"member": "GaMe3", "note": "0.7 per nm²; Ga bonded to the surface's O at 2.09 Å; counted from a metastable form of the clean slab; the search also met a lower product of a reaction, at -1.59 eV in r²SCAN+rVV10; its class is unchecked against measurements", "r²SCAN+rVV10": -1.1, "rev-vdW-DF2": -0.92, "RPBE-D3": -0.85, "HSE06-D3": -1.1, "ωB97M-V": -1.07}, {"member": "InMe3", "note": "0.7 per nm²; In bonded to the surface's O at 2.31 Å; counted from a metastable form of the clean slab; the search also met a lower product of a reaction, at -1.81 eV in r²SCAN+rVV10; its class is unchecked against measurements", "r²SCAN+rVV10": -1.12, "rev-vdW-DF2": -0.92, "RPBE-D3": -0.89, "HSE06-D3": -1.13, "ωB97M-V": -1.1}], "agreement": {"margin": 0.05, "all methods": {"on_each_member's_sign": {"agree": 3, "disagree": 0}, "on_each_pair's_order": {"agree": 2, "disagree": 0, "too_close_to_tell": 1}}, "rev-vdW-DF2 against r²SCAN+rVV10": {"on_each_member's_sign": {"agree": 3, "disagree": 0}, "on_each_pair's_order": {"agree": 2, "disagree": 0, "too_close_to_tell": 1}, "mean_difference": 0.187, "mean_absolute_difference_as_percent_of_the_mean_size": 14.7, "mean_absolute_difference_in_changes_between_members_as_percent_of_their_mean_size": 4.1}, "RPBE-D3 against r²SCAN+rVV10": {"on_each_member's_sign": {"agree": 3, "disagree": 0}, "on_each_pair's_order": {"agree": 2, "disagree": 0, "too_close_to_tell": 1}, "mean_difference": 0.243, "mean_absolute_difference_as_percent_of_the_mean_size": 19.2, "mean_absolute_difference_in_changes_between_members_as_percent_of_their_mean_size": 4.1}, "HSE06-D3 against r²SCAN+rVV10": {"on_each_member's_sign": {"agree": 3, "disagree": 0}, "on_each_pair's_order": {"agree": 2, "disagree": 0, "too_close_to_tell": 1}, "mean_difference": -0.01, "mean_absolute_difference_as_percent_of_the_mean_size": 0.8, "mean_absolute_difference_in_changes_between_members_as_percent_of_their_mean_size": 4.1}, "ωB97M-V against r²SCAN+rVV10": {"on_each_member's_sign": {"agree": 3, "disagree": 0}, "on_each_pair's_order": {"agree": 2, "disagree": 0, "too_close_to_tell": 1}, "mean_difference": 0.0267, "mean_absolute_difference_as_percent_of_the_mean_size": 2.1, "mean_absolute_difference_in_changes_between_members_as_percent_of_their_mean_size": 2.0}}}]}